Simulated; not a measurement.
{"series": "Adsorption of ammonia and the primary amines, RNH2, on amorphous SiO₂ with 4.1 F per nm²", "what_changes": "the group R", "about": "These values are gathered from the members' own records, and the series may have further members that aren't given here. A pair of members is compared in the methods that have both. The methods disagree on it if two put it in opposite orders, each by more than any stated margin, and it's otherwise too close to tell if one is within that margin. Signs are counted likewise. A percentage is null where the mean size is within the margin. Agreement between methods doesn't show that they're right.", "quantities": [{"quantity": "adsorption energy, in eV", "methods_and_checks": ["Plane-wave PAW DFT, with one adsorbate in a periodic slab's cell. A learned potential proposed the poses, r²SCAN+rVV10 relaxed the best, and the other functionals took its lowest structure, which they relaxed again on metals and left as it was elsewhere, so another form may be lower in them. Each value is for the lowest structure found in which the adsorbate stays whole, counted from the clean slab and the free adsorbate, and is negative for binding. A member that reacted in every start, or in effect in its lowest structure, is missing. Reactions weren't searched for and no barrier was calculated, so a member with no remark on a lower product may be only metastable too. Members can also differ in their cell, as each one's coverage shows, and unlike surfaces in their slab's thickness and in how fully they're ended."], "members": [{"member": "NH3", "note": "0.7 per nm²; N bonded to the surface's Si at 2.03 Å, hydrogen-bonded; counted from a metastable form of the clean slab; its class is unchecked against measurements", "r²SCAN+rVV10": -0.6, "rev-vdW-DF2": -0.55, "RPBE-D3": -0.45, "HSE06-D3": -0.58, "ωB97M-V": -0.57}, {"member": "BuNH2", "note": "0.7 per nm²; N bonded to the surface's Si at 1.91 Å, reaching below the outermost atoms; counted from a metastable form of the clean slab; its class is unchecked against measurements; its own record has a doubt", "r²SCAN+rVV10": -0.97, "rev-vdW-DF2": -0.83, "RPBE-D3": -0.7, "HSE06-D3": -0.99, "ωB97M-V": -0.97}, {"member": "aniline", "note": "0.7 per nm²; no bond to the surface, reaching below the outermost atoms; counted from a metastable form of the clean slab; its class is unchecked against measurements", "r²SCAN+rVV10": -0.7, "rev-vdW-DF2": -0.59, "RPBE-D3": -0.61, "HSE06-D3": -0.78, "ωB97M-V": -0.77}], "agreement": {"margin": 0.05, "all methods": {"on_each_member's_sign": {"agree": 3, "disagree": 0}, "on_each_pair's_order": {"agree": 2, "disagree": 0, "too_close_to_tell": 1}}, "rev-vdW-DF2 against r²SCAN+rVV10": {"on_each_member's_sign": {"agree": 3, "disagree": 0}, "on_each_pair's_order": {"agree": 2, "disagree": 0, "too_close_to_tell": 1}, "mean_difference": 0.1, "mean_absolute_difference_as_percent_of_the_mean_size": 13.2, "mean_absolute_difference_in_changes_between_members_as_percent_of_their_mean_size": 24.3}, "RPBE-D3 against r²SCAN+rVV10": {"on_each_member's_sign": {"agree": 3, "disagree": 0}, "on_each_pair's_order": {"agree": 3, "disagree": 0}, "mean_difference": 0.17, "mean_absolute_difference_as_percent_of_the_mean_size": 22.5, "mean_absolute_difference_in_changes_between_members_as_percent_of_their_mean_size": 48.6}, "HSE06-D3 against r²SCAN+rVV10": {"on_each_member's_sign": {"agree": 3, "disagree": 0}, "on_each_pair's_order": {"agree": 3, "disagree": 0}, "mean_difference": -0.0267, "mean_absolute_difference_as_percent_of_the_mean_size": 5.3, "mean_absolute_difference_in_changes_between_members_as_percent_of_their_mean_size": 27.0}, "ωB97M-V against r²SCAN+rVV10": {"on_each_member's_sign": {"agree": 3, "disagree": 0}, "on_each_pair's_order": {"agree": 3, "disagree": 0}, "mean_difference": -0.0133, "mean_absolute_difference_as_percent_of_the_mean_size": 4.4, "mean_absolute_difference_in_changes_between_members_as_percent_of_their_mean_size": 27.0}}}]}